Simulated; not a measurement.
{"formula": "Y7Hf", "space_group": "Fm-3m", "property": "a calculation that gave no result", "of": {"calculation": "magnetocrystalline anisotropy", "settings": {"functional": "r2SCAN", "self-consistent": false}}, "method": {"name": "magnetocrystalline anisotropy, for the crystal as relaxed in r²SCAN", "program": "dft"}, "caution": "The crystal's structure or ground state is in some doubt; see the notes after the results.", "structure": {"cell": {"a": 10.062}, "sites": [["Y", "4a", 0, 0, 0], ["Y", "24d", 0, 0.25, 0.25], ["Hf", "4b", 0.5, 0.5, 0.5]], "relaxed_in": "r²SCAN", "starting_structure": "a guess, made by putting other elements into a known structure and scaling its cell"}, "ground_state": {"method": "r²SCAN", "program": "dft", "energy_above_hull_meV_per_atom": 154, "magnetic_order": "antiferromagnetic"}, "notes_on_the_results": {"notes": ["The anisotropy is not settled, since the spins' response to spin–orbit coupling could not be solved.", "The remaining notes are on the crystal's structure and ground state.", "Only some starts reach its moments, and DFT often gives such a metal moments that the real one lacks, so this one's may not be real.", "In its magnetic order, a distortion strains the crystal by up to 0.7%, which is averaged out in the structure that is given."]}, "run_times": {"this_calculation": ["r²SCAN single point with force-theorem magnetic anisotropy, stopped by an error (16 atoms, 108 k-points, spin-polarised): 2.5 min on 16 vCPUs (AMD EPYC)."]}}